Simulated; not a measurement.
{"formula": "CmMnSbO", "space_group": "P4/nmm", "property": "effective masses", "method": {"name": "r²SCAN without spin–orbit coupling or phonons, as the bare bands' conductivity masses, averaged over each edge's carriers at 300 K", "program": "The DFT code and BoltzTraP2 26.3.1", "known_error": "We have no test on magnets or on f bands, whose masses depend strongly on the functional."}, "notes": ["A carrier's mass is the harmonic mean over directions.", "The distance to the next band is the least at one k-point, among the states within 0.1 eV of the edge.", "The masses are averaged over magnetic domains.", "The moments are held in their order, which a real crystal may have lost at 300 K. Another order, even of nearly the same energy, can halve or double a heavy mass.", "In reality an actinide's 5f bands are much changed by spin–orbit coupling and by correlation, which are left out, so the figures for any edge that is made of them are only a rough guide.", "The remaining notes are on the crystal's structure and ground state.", "Nearly all the compounds of Cm from which the hull is built are copies of like elements' compounds, so a missing competing phase is likelier than usual.", "r²SCAN can choose the wrong magnetic order, or give one to a crystal that really has none."], "caution": "Some of these results are doubtful; see the notes after them.", "structure": {"origin_choice": 2, "cell": {"a": 4.138, "c": 9.503}, "sites": [["Cm", "2c", 0.25, 0.25, 0.3833], ["Mn", "2a", 0.75, 0.25, 0], ["Sb", "2c", 0.25, 0.25, 0.8153], ["O", "2b", 0.75, 0.25, 0.5]], "relaxed_in": "r²SCAN", "starting_structure": "a guess, made by putting other elements into another crystal's structure, with its cell estimated from like compounds, by learned potentials and a fit to DFT's volumes"}, "values": {"electron_mass_mₑ": 2.5, "electron_masses_by_direction_mₑ": {"in the ab plane": 2.1, "along c": 3.9}, "electron_density_of_states_mass_mₑ": 2.7, "effective_density_of_conduction_states_at_300_K_per_cm3": 1.1e+20, "conduction_bottom_at": "M", "distance_to_the_next_conduction_band_of_its_spin_eV": 0.05, "hole_mass_mₑ": 0.47, "hole_masses_by_direction_mₑ": {"in the ab plane": 0.32, "along c": 14}, "hole_density_of_states_mass_mₑ": 2.1, "effective_density_of_valence_states_at_300_K_per_cm3": 7.7e+19, "valence_top_at": "Γ", "distance_to_the_next_valence_band_of_its_spin_eV": 0.0}, "ground_state": {"method": "r²SCAN", "program": "dft", "energy_above_hull_meV_per_atom": 0, "magnetic_order": "antiferromagnetic", "kind_of_order_is_decided_in_this_method": false}, "notes_on_the_results": {"notes": ["The gap of these bands, 0.50 eV, is well under HSE06's, 0.95, so their edges may be other states than the real ones, or have other shapes.", "The real crystal may be a metal, without these band edges.", "The remaining notes are on the crystal's structure and ground state.", "Without a U, the gap in r²SCAN of a compound with moments on an open d shell can be several times too narrow.", "Its orders lie further apart than couplings of spins could put them, mostly by their fillings of the 5f orbitals, so the order is in doubt."]}, "run_times": {"this_property": ["r²SCAN single point with band energies, 6 runs (8 atoms, 252 k-points, spin-polarised): from 44 s (bands at 64 k-points) to 2.2 min (bands at 282 k-points) on 16 vCPUs (Intel Xeon), summing to 8.3 min.", "r²SCAN single point with band energies (8 atoms, 252 k-points, bands at 1 k-point, spin-polarised): 2.0 min on 4 vCPUs (Intel Xeon).", "BoltzTraP2, band interpolation and Boltzmann transport (8 atoms, 10 bands, 815 irreducible k-points): 29 s on 4 vCPUs (AMD EPYC).", "Together these used 2.4 vCPU-hours."]}}